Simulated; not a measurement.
{"formula": "Sr3NAt3", "space_group": "C2/m", "property": "relaxed structure and formation energy", "method": {"name": "r²SCAN+rVV10", "program": "our DFT code", "known_error": "On compounds with a large volume per atom in our tests, it missed measured formation enthalpies by 0.06 eV per atom and volumes by 1.7% on average."}, "notes": ["A learned potential took the relaxation's first steps, and DFT finished it. No distortion of lower symmetry was looked for, except any that an order of spins or orbitals brings, so the crystal may be unstable against one.", "The values with spin–orbit coupling rest on a further run, with no atom moved. All the others leave it out. In our tests on six compounds, our DFT code and VASP differed by 0.01 eV per atom on average in the coupling's effect on the formation energy.", "The hull is built from a list of measured and predicted phases of these elements, in the same method. Most of those were relaxed by a learned potential and then loosely by DFT, which in a few left the potential's cell as it was.", "A label such as Sr1 counts that element's sites, in the structure's order.", "Our list of phases has no other structure of this formula, so none was compared.", "Nearly all the compounds of At from which the hull is built are copies of like elements' compounds, so a missing competing phase is likelier than usual.", "Spin–orbit coupling, left out unless a result names it, is strong in At. In our r²SCAN tests it raised four astatides' formation energies by 0.2 eV per At atom, lowered KAtF₄'s by as much, and narrowed the astatides' gaps by up to 0.9 eV.", "Astatine has no stable isotope, so this crystal is radioactive.", "The gap in r²SCAN+rVV10 is typically 20 to 30% too narrow, by our tests."], "structure": {"cell": {"a": 9.292, "b": 13.994, "c": 8.336, "beta": 104.08}, "sites": [["Sr", "4i", 0.0928, 0, 0.3491], ["Sr", "8j", 0.213, 0.3663, 0.2305], ["N", "4i", 0.1663, 0, 0.647], ["At", "4g", 0, 0.1755, 0], ["At", "4h", 0, 0.2667, 0.5], ["At", "4i", 0.3798, 0, 0.1573]], "relaxed_in": "r²SCAN+rVV10", "before_relaxation": {"source": "a guess, made by putting other elements into another crystal's structure, with its cell estimated from like compounds, by learned potentials and a fit to DFT's volumes", "space_group": "C2/m", "cell": {"a": 9.43, "b": 14.226, "c": 8.449, "beta": 103.92}, "sites": [["Sr", "4i", 0.0912, 0, 0.3526], ["Sr", "8j", 0.2163, 0.3681, 0.2335], ["N", "4i", 0.1636, 0, 0.6453], ["At", "4g", 0, 0.1783, 0], ["At", "4h", 0, 0.2661, 0.5], ["At", "4i", 0.3777, 0, 0.1543]]}}, "values": {"formation_energy_eV_per_atom": -1.431, "energy_above_hull_meV_per_atom": 0, "band_gap_eV": 1.59, "gap_is_direct": true, "least_direct_gap_eV": 1.59, "density_g_per_cm3": 5.73, "volume_Å3_per_atom": 37.55, "magnetic_order": "none", "formation_energy_with_spin_orbit_eV_per_atom": -1.336, "band_gap_with_spin_orbit_eV": 1.54, "least_direct_gap_with_spin_orbit_eV": 1.54, "dimensions_of_bonding": 3, "is_polar": false, "nearest_neighbours_Å": {"Sr–N": 2.29, "Sr–At": 3.43}, "neighbours": {"Sr1": "2 N at 2.41 and 2.42 Å (91° apart), 5 Sr (1 at 3.38, 2 at 3.90 and 2 at 4.00 Å) and 5 At (1 at 3.43, 2 at 3.74 and 2 at 4.10 Å)", "Sr2": "1 N at 2.29 Å and 6 At at 3.54 to 3.69 Å [distorted SrNAt₆ pentagonal bipyramid]", "N": "4 Sr (2 at 2.29, 1 at 2.41 and 1 at 2.42 Å)", "At1": "6 Sr (2 at 3.59, 2 at 3.69 and 2 at 3.74 Å)", "At2": "6 Sr (2 at 3.56, 2 at 3.62 and 2 at 4.10 Å)", "At3": "5 Sr (1 at 3.43, 2 at 3.54 and 2 at 3.65 Å)"}, "lowest_mixture_of_other_formulas": [{"formula": "Sr2NAt", "space_group": "P6_3/mmc", "share_of_atoms": 0.571, "formation_energy_eV_per_atom": -1.217, "structure_is_by_analogy": true}, {"formula": "SrAt2", "space_group": "P-3m1", "share_of_atoms": 0.429, "formation_energy_eV_per_atom": -1.669, "structure_is_by_analogy": true}], "energy_above_that_mixture_meV_per_atom": -20}, "notes_on_the_results": {"notes": ["The formation energy is relative to fcc Sr (ferromagnetic in r²SCAN+rVV10, unlike the real metal; the moments lower that metal by about 8 meV per Sr atom), N₂ molecules and solid At₂ (a calculated form, as the solid has never been made).", "The relaxed crystal is itself among the listed phases, one built by analogy with a form of Sr₃NI₃.", "No moments survive from a start with parallel spins.", "The band gap is direct, at Γ."]}, "run_times": {"relaxation_and_ground_state": ["The learned potential PET-MAD, first guess at the structure, which DFT may not use (14 atoms): 11 s on 4 vCPUs (AMD EPYC).", "Our DFT code, r²SCAN+rVV10 single point, 2 runs (14 atoms): 73 s (18 k-points) and 1.9 min (16 k-points, spin-polarised) on 4 vCPUs (Intel Xeon).", "Our DFT code, r²SCAN+rVV10 relaxation, 2 runs (14 atoms): 61 s (80 k-points, 2 steps) and 7.8 min (16 k-points, 31 steps) on 16 vCPUs (Intel Xeon).", "Our DFT code, r²SCAN+rVV10 single point with band energies, 2 runs (14 atoms, 3×3×3 k-mesh): 38 s (bands at 25 k-points) and 46 s (bands at 75 k-points) on 16 vCPUs (Intel Xeon).", "Our DFT code, r²SCAN+rVV10+SOC single point with band energies (14 atoms, 18 k-points, bands at 11 k-points): 2.4 min on 16 vCPUs (Intel Xeon).", "Together these used 3.6 vCPU-hours."]}}